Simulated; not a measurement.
{"subject": "Diffusion of Cl along the coincidence interface of Rh(111) with TiN(001)", "series": ["Solutes and the host's own atoms diffusing along the coincidence interface of Rh(111) with TiN(001), in which the moving element changes", "Diffusion of Cl along interfaces of Rh (fcc), in which the liner or cap changes"], "method": "Plane-wave PAW r²SCAN, at a cutoff of 510 eV, with no spin–orbit coupling, zero-point energy, tunnelling or entropy. The periodic cell has 184 sites and one defect, 9.7 Å from its images. Its size is fixed, as are the atoms at its second interface, 13.3 Å away through the Rh and 8.7 Å on the other side. The perfect crystal's cell has 108 sites, and meshes that are about as dense. A learned potential proposed the defect's forms and the hops between them, some of several atoms at once, from 4.5 Å into the Rh, where heights are negative, to 1.0 Å beyond the interface. The guest wasn't tried on the sites of the TiN or inside that, where it may lie lower. An optimiser of ours then relaxed on r²SCAN's forces the forms that might be lowest, and the forms and saddles of the lowest routes, aiming at 0.03 eV/Å, on 4 k-points and with a Gaussian smearing of 0.25 eV. Those runs had no spin. Hops in which atoms pass from site to site in a ring round the cell were left out. Each relaxed hop was traced from end to end, in steps that move no atom by more than about 1 Å, so a short one may have no points but its ends and its top. No frequencies were calculated. Each energy is a single point on 25 k-points, with a search for lower electronic states, extrapolated from a smearing of 0.15 eV. There the program solves a few k-points and interpolates to the rest, and the search's trials take a coarser mesh. The other methods are such single points on r²SCAN's deciding structures, on 25 k-points, scaled to their own volume of Rh: PBEsol (480 eV, lengths × 0.9943) and RPBE (480 eV, lengths × 1.0142). Lengths, charges and moments are r²SCAN's. A route is a chain of hops that carries Cl on without end, at least partly along the named direction, and its migration barrier is its highest point over that defect's lowest form. A guest and its vacancy or extra atom travel together, within about half the cell's width, so routes on which they part are left out. Each activation energy counts from the lowest state in its own cell, so where the interface binds the mover it can have a higher one than the crystal and still carry more. An activation energy adds the cost of forming that defect from the lowest state of Cl in the same cell, with the host's atoms taken from or given to the perfect crystal.", "known_errors": "In random cases without a gap, a second search, twice as hard and on another potential, changed the easiest direction's value by 0.03 eV on average (2% of the mean value), and by over 0.1 eV in 4 of 32, and the other direction's by 0.02 eV on average (1% of the mean value), and by over 0.1 eV in 3 of 32. In tests, mostly of metals' grain boundaries, a new search in a cell of about twice the area changed the easiest direction's value by 0.15 eV on average (8% of the mean value), and by over 0.1 eV in 7 of 12, and the other direction's by 0.13 eV on average (6% of the mean value), and by over 0.1 eV in 3 of 11. One ordered boundary or interface at 0 K isn't a real one, which is more disordered and has many routes.", "lab_check": "This sort missed its lab check, of activation energies along wires' interfaces. Differences between liners or caps were off by 0.39 eV, or 128% of their measured size. Real liners and caps are often amorphous, and ours are crystals.", "clean_interface": {"method": "r²SCAN", "surface_cells_of_wire_and_partner": [16, 11], "angle_between_their_shortest_lattice_vectors_deg": 4.3, "wire_strain_percent": 0, "partner_principal_strains_percent": [2.4, -0.8], "wire_thickness_A": 13.3, "partner_thickness_A": 8.7, "wire_atoms_in_a_full_layer": 16, "wire_atoms_added_at_the_interface": 0, "wires_outer_layers": [{"atoms": 16, "spacing_from_the_partners_first_layer_A": 2.33}], "pairs_across_the_interface": {"Rh-N": {"shortest_A": 2.12, "within_2.56_A": {"pairs_per_nm2": 5.0, "mean_A": 2.19}}, "Rh-Ti": {"shortest_A": 2.45, "within_3.62_A": {"pairs_per_nm2": 45.0, "mean_A": 2.95}}}, "work_of_separation_J_m2": 2.17, "work_of_parting_one_layer_within_the_wire_J_m2": 3.82, "found_by": "learned potentials' searches over translations and the number of the wire's atoms, with the lowest forms relaxed in r²SCAN. The orientation and termination were chosen, and the interface was kept sharp."}, "in_the_perfect_crystal": [{"defect": "Cl on a site", "searched": {"PET-MAD": {"starts": 5, "forms": 1}, "r²SCAN": {"forms": 1}}, "forms": [{"form": "A", "Cl": {"neighbours_A": {"Rh": [2.41, 2.41, 2.41, 2.41]}, "next_atom_beyond_those_A": 2.79, "Voronoi_volume_A3": 14.2, "from_the_nearest_Rh_site_A": 0.52, "Bader_charge_e": -0.4}, "over_the_lowest_form_eV": {"r²SCAN": 0.0}}], "lowest_form_over_the_lowest_state_of_Cl_here_eV": {"r²SCAN": 0.0, "PBEsol": 0.0, "RPBE": 0.0}}, {"defect": "Cl in place of Rh, with one Rh vacancy", "searched": {"PET-MAD": {"starts": 20, "forms": 5, "paths": 13}, "r²SCAN": {"forms": 2, "paths": 1, "further_tops_looked_at": 1}}, "forms": [{"form": "A", "Cl": {"neighbours_A": {"Rh": [2.36, 2.36, 2.36, 2.37]}, "next_atom_beyond_those_A": 3.04, "Voronoi_volume_A3": 17.0, "from_the_nearest_Rh_site_A": 1.34, "Bader_charge_e": -0.42}, "emptiest_Rh_site_before_it_was_emptied": {"neighbours_A": {"Rh": [2.69, 2.69, 2.69, 2.69, 2.69, 2.69, 2.69, 2.69, 2.69, 2.69, 2.69, 2.69]}, "next_atom_beyond_those_A": 3.8, "Voronoi_volume_A3": 13.7}, "nearest_atom_to_that_site_now_A": 1.35, "Cl_to_that_A": 1.35, "over_the_lowest_form_eV": {"r²SCAN": 0.0}}, {"form": "B", "Cl": {"neighbours_A": {"Rh": [2.41, 2.41, 2.42, 2.42]}, "next_atom_beyond_those_A": 2.76, "Voronoi_volume_A3": 14.3, "from_the_nearest_Rh_site_A": 0.54, "Bader_charge_e": -0.41}, "emptiest_Rh_site_before_it_was_emptied": {"neighbours_A": {"Rh": [2.69, 2.69, 2.69, 2.69, 2.69, 2.69, 2.69, 2.69, 2.69, 2.69, 2.69, 2.69]}, "next_atom_beyond_those_A": 3.8, "Voronoi_volume_A3": 13.7}, "nearest_atom_to_that_site_now_A": 2.59, "Cl_to_that_A": 4.21, "over_the_lowest_form_eV": {"r²SCAN": 1.24}}], "lowest_form_over_the_lowest_state_of_Cl_here_eV": {"r²SCAN": 0.44, "PBEsol": 0.79, "RPBE": 0.46}, "main_hops": [{"hop": 1, "between_forms": ["A", "B"], "atoms_that_move_A": [["Rh", 2.57], ["Cl", 1.02]], "Cl_at_the_top": {"neighbours_A": {"Rh": [2.35, 2.37, 2.38, 2.38, 2.45]}, "next_atom_beyond_those_A": 2.99, "Voronoi_volume_A3": 15.2, "Bader_charge_e": -0.4}, "top_over_its_two_ends_eV": {"r²SCAN": [2.29, 1.04]}, "top_over_the_lowest_form_eV": {"r²SCAN": 2.29}}], "lowest_route_in_any_direction": {"hops_in_a_repeat": 4, "repeat_A": 2.69, "highest_hop": 1, "migration_barrier_eV": {"r²SCAN": 2.29, "PBEsol": 2.39, "RPBE": 2.13}}}, {"defect": "Cl as an interstitial, or on a site beside an interstitial Rh atom", "searched": {"PET-MAD": {"starts": 44, "forms": 3, "paths": 24}, "r²SCAN": {"forms": 2, "paths": 1}}, "forms": [{"form": "A", "Cl": {"neighbours_A": {"Rh": [2.15, 2.15, 2.15, 2.15, 2.15, 2.15]}, "next_atom_beyond_those_A": 3.34, "Voronoi_volume_A3": 9.9, "from_the_nearest_Rh_site_A": 1.9, "Bader_charge_e": -0.42}, "over_the_lowest_form_eV": {"r²SCAN": 0.0}}, {"form": "B", "Cl": {"neighbours_A": {"Rh": [2.06, 2.06, 2.06, 2.06]}, "next_atom_beyond_those_A": 3.18, "Voronoi_volume_A3": 11.9, "from_the_nearest_Rh_site_A": 1.65, "Bader_charge_e": -0.31}, "over_the_lowest_form_eV": {"r²SCAN": 0.41}}], "lowest_form_over_the_lowest_state_of_Cl_here_eV": {"r²SCAN": 2.51, "PBEsol": 2.51, "RPBE": 2.36}, "main_hops": [{"hop": 1, "between_forms": ["B", "A"], "atoms_that_move_A": [["Cl", 1.65]], "Cl_at_the_top": {"neighbours_A": {"Rh": [2.04, 2.04, 2.04, 2.41, 2.61, 2.61, 2.62]}, "next_atom_beyond_those_A": 3.12, "Voronoi_volume_A3": 11.1, "Bader_charge_e": -0.4}, "top_over_its_two_ends_eV": {"r²SCAN": [0.95, 1.36]}, "top_over_the_lowest_form_eV": {"r²SCAN": 1.36}}], "lowest_route_in_any_direction": {"hops_in_a_repeat": 2, "repeat_A": 2.69, "highest_hop": 1, "migration_barrier_eV": {"r²SCAN": 1.36, "PBEsol": 1.51, "RPBE": 1.23}}}], "at_the_interface": [{"defect": "Cl on a site", "searched": {"PET-MAD": {"starts": 48, "forms": 32}, "r²SCAN": {"forms": 2}}, "forms": [{"form": "A", "Cl": {"height_A": -1.11, "neighbours_A": {"Rh": [2.45, 2.53, 2.66, 2.73, 2.87, 2.89, 2.98, 2.98, 3.01], "Ti": [2.48], "N": [2.85]}, "next_atom_beyond_those_A": 3.11, "Voronoi_volume_A3": 15.0, "from_the_nearest_Rh_site_A": 0.35, "Bader_charge_e": -0.56}, "over_the_lowest_form_eV": {"r²SCAN": 0.0}}, {"form": "B", "Cl": {"height_A": -1.1, "neighbours_A": {"Rh": [2.45, 2.48, 2.72, 2.77, 2.8, 2.85, 2.99, 3.03, 3.05], "Ti": [2.45], "N": [2.99, 2.99]}, "next_atom_beyond_those_A": 3.36, "Voronoi_volume_A3": 15.1, "from_the_nearest_Rh_site_A": 0.41, "Bader_charge_e": -0.56}, "over_the_lowest_form_eV": {"r²SCAN": 0.0}}], "lowest_form_over_the_lowest_state_of_Cl_here_eV": {"r²SCAN": 0.0, "PBEsol": 0.0, "RPBE": 0.0}}, {"defect": "Cl in place of Rh, with one Rh vacancy", "searched": {"PET-MAD": {"starts": 320, "forms": 160, "paths": 271}, "r²SCAN": {"forms": 15, "paths": 13, "further_tops_looked_at": 3}}, "forms": [{"form": "A", "Cl": {"height_A": -0.99, "neighbours_A": {"Rh": [2.41, 2.43, 2.57], "Ti": [2.54, 2.57], "N": [2.78, 2.8]}, "next_atom_beyond_those_A": 3.19, "Voronoi_volume_A3": 16.9, "from_the_nearest_Rh_site_A": 1.3, "Bader_charge_e": -0.59}, "emptiest_Rh_site_before_it_was_emptied": {"height_A": -1.32, "neighbours_A": {"Ti": [2.48, 3.29], "Rh": [2.62, 2.63, 2.66, 2.66, 2.67, 2.68, 2.68, 2.68, 2.69], "N": [2.99, 3.14]}, "next_atom_beyond_those_A": 3.67, "Voronoi_volume_A3": 13.8}, "nearest_atom_to_that_site_now_A": 1.4, "Cl_to_that_A": 1.4, "over_the_lowest_form_eV": {"r²SCAN": 0.0}}, {"form": "B", "Cl": {"height_A": -1.12, "neighbours_A": {"Rh": [2.37, 2.4, 2.48], "Ti": [2.67], "N": [2.68]}, "next_atom_beyond_those_A": 2.95, "Voronoi_volume_A3": 17.5, "from_the_nearest_Rh_site_A": 1.31, "Bader_charge_e": -0.55}, "emptiest_Rh_site_before_it_was_emptied": {"height_A": -1.22, "neighbours_A": {"Ti": [2.53, 3.1], "Rh": [2.61, 2.64, 2.66, 2.66, 2.66, 2.68, 2.73, 2.74, 2.82], "N": [2.82, 3.18]}, "next_atom_beyond_those_A": 3.54, "Voronoi_volume_A3": 14.0}, "nearest_atom_to_that_site_now_A": 1.42, "Cl_to_that_A": 1.42, "over_the_lowest_form_eV": {"r²SCAN": 0.02}}, {"form": "C", "Cl": {"height_A": -1.11, "neighbours_A": {"Rh": [2.38, 2.41, 2.44]}, "next_atom_beyond_those_A": 2.68, "Voronoi_volume_A3": 17.4, "from_the_nearest_Rh_site_A": 1.32, "Bader_charge_e": -0.55}, "emptiest_Rh_site_before_it_was_emptied": {"height_A": -1.27, "neighbours_A": {"Ti": [2.46, 3.2], "Rh": [2.63, 2.64, 2.66, 2.66, 2.66, 2.67, 2.7, 2.73, 2.78], "N": [3.08, 3.11]}, "next_atom_beyond_those_A": 3.59, "Voronoi_volume_A3": 14.0}, "nearest_atom_to_that_site_now_A": 1.39, "Cl_to_that_A": 1.39, "over_the_lowest_form_eV": {"r²SCAN": 0.06}}, {"form": "D", "Cl": {"height_A": -1.16, "neighbours_A": {"Rh": [2.39, 2.42, 2.45], "Ti": [2.51]}, "next_atom_beyond_those_A": 2.83, "Voronoi_volume_A3": 17.5, "from_the_nearest_Rh_site_A": 1.05, "Bader_charge_e": -0.56}, "emptiest_Rh_site_before_it_was_emptied": {"height_A": -1.32, "neighbours_A": {"Ti": [2.48, 3.29], "Rh": [2.62, 2.63, 2.66, 2.66, 2.67, 2.68, 2.68, 2.68, 2.69], "N": [2.99, 3.14]}, "next_atom_beyond_those_A": 3.67, "Voronoi_volume_A3": 13.8}, "nearest_atom_to_that_site_now_A": 1.65, "Cl_to_that_A": 1.65, "over_the_lowest_form_eV": {"r²SCAN": 0.16}}, {"form": "E", "Cl": {"height_A": -1.17, "neighbours_A": {"Rh": [2.41, 2.44, 2.44]}, "next_atom_beyond_those_A": 2.71, "Voronoi_volume_A3": 17.2, "from_the_nearest_Rh_site_A": 0.85, "Bader_charge_e": -0.54}, "emptiest_Rh_site_before_it_was_emptied": {"height_A": -0.99, "neighbours_A": {"N": [2.29], "Ti": [2.56, 2.95], "Rh": [2.62, 2.66, 2.72, 2.73, 2.73, 2.77, 2.78, 2.88, 2.88]}, "next_atom_beyond_those_A": 3.22, "Voronoi_volume_A3": 13.9}, "nearest_atom_to_that_site_now_A": 1.77, "Cl_to_that_A": 1.77, "over_the_lowest_form_eV": {"r²SCAN": 0.62}}], "lowest_form_over_the_lowest_state_of_Cl_here_eV": {"r²SCAN": 0.02, "PBEsol": 0.01, "RPBE": 0.04}, "main_hops": [{"hop": 1, "between_forms": ["one that isn't listed", "one that isn't listed"], "atoms_that_move_A": [["Rh", 2.66], ["Cl", 1.24]], "Cl_at_the_top": {"height_A": -1.03, "neighbours_A": {"Rh": [2.38, 2.39, 2.42, 2.66, 2.77, 2.87, 2.91], "Ti": [2.44], "N": [2.86, 2.95]}, "next_atom_beyond_those_A": 3.18, "Voronoi_volume_A3": 13.8, "Bader_charge_e": -0.56}, "top_over_the_lowest_form_eV": {"r²SCAN": 1.91}}, {"hop": 2, "between_forms": ["E", "D"], "atoms_that_move_A": [["Rh", 2.93], ["Cl", 1.37]], "Cl_at_the_top": {"height_A": -1.05, "neighbours_A": {"Rh": [2.4, 2.4, 2.51, 2.75, 2.76, 3.01, 3.03, 3.04], "Ti": [2.43], "N": [2.89, 3.0]}, "next_atom_beyond_those_A": 3.37, "Voronoi_volume_A3": 14.6, "Bader_charge_e": -0.57}, "top_over_its_two_ends_eV": {"r²SCAN": [1.38, 1.83]}, "top_over_the_lowest_form_eV": {"r²SCAN": 1.99}}], "lowest_route_along_[-101]": {"hops_in_a_repeat": 13, "repeat_A": {"[-101]": 2.69, "[1-21]": 9.31}, "highest_hop": 2, "migration_barrier_eV": {"r²SCAN": 1.99, "PBEsol": 2.19, "RPBE": 1.82}}, "lowest_route_along_[1-21]": {"hops_in_a_repeat": 13, "repeat_A": {"[-101]": 2.69, "[1-21]": 9.31}, "highest_hop": 2, "migration_barrier_eV": {"r²SCAN": 1.99, "PBEsol": 2.19, "RPBE": 1.82}}}, {"defect": "Cl as an interstitial, or on a site beside an interstitial Rh atom", "not_calculated": "The learned potential put this defect's forms, and any routes that it found, over 1 eV above another's."}], "result": {"in the perfect crystal": {"carried_in_r²SCAN_by": "Cl in place of Rh, with one Rh vacancy", "activation_energy_eV": {"r²SCAN": 2.73, "PBEsol": 3.18, "RPBE": 2.6}}, "along [-101]": {"carried_in_r²SCAN_by": "Cl in place of Rh, with one Rh vacancy", "activation_energy_eV": {"r²SCAN": 2.02, "PBEsol": 2.2, "RPBE": 1.86}}, "along [1-21]": {"carried_in_r²SCAN_by": "Cl in place of Rh, with one Rh vacancy", "activation_energy_eV": {"r²SCAN": 2.02, "PBEsol": 2.2, "RPBE": 1.86}}, "segregation_energy_eV_negative_if_bound": {"r²SCAN": -1.68, "PBEsol": -1.72, "RPBE": -1.63}, "easiest_top_over_the_lowest_state_in_the_perfect_crystal_eV": {"r²SCAN": 0.34, "PBEsol": 0.48, "RPBE": 0.23}, "easiest_direction_less_the_perfect_crystal_eV": {"r²SCAN": -0.71, "PBEsol": -0.97, "RPBE": -0.74}, "agreement": "The methods agree on the sign. In r²SCAN, PBEsol and RPBE the activation energy is lower along the interface. They span 0.26 eV, or 27% of the largest.", "with_the_segregation_energy_counted": {"about": "That difference plus the segregation energy is the change in the activation energy of the flux of Cl, while it's dilute and in equilibrium with the perfect crystal. A strongly bound one soon fills its sites, and then gains less.", "easiest_direction_less_the_perfect_crystal_eV": {"r²SCAN": -2.4, "PBEsol": -2.7, "RPBE": -2.37}, "agreement": "The methods agree on the sign. In r²SCAN, PBEsol and RPBE that flux has a lower activation energy along the interface. They span 0.33 eV, or 12% of the largest."}, "log10_rates": {"about": "The common logarithm of (kT/h) exp(−E/kT), per second, with that activation energy as E. The prefactor is assumed, and entropies and correlation are left out, so it may be off by a few powers of ten.", "at_100_C": {"easiest direction": {"r²SCAN": -14.4, "PBEsol": -16.8, "RPBE": -12.2, "spread": 4.6}, "perfect crystal": {"r²SCAN": -24.0, "PBEsol": -30.1, "RPBE": -22.2, "spread": 7.9}}, "at_400_C": {"easiest direction": {"r²SCAN": -2.0, "PBEsol": -3.3, "RPBE": -0.8, "spread": 2.5}, "perfect crystal": {"r²SCAN": -7.3, "PBEsol": -10.7, "RPBE": -6.3, "spread": 4.4}}}}, "structures": {"of": "Cl in place of Rh, with one Rh vacancy, at the interface, relaxed in r²SCAN", "cell_A": [[-2.6874, 9.3093, 0.0], [-10.7495, 0.0, 0.0], [0.4083, 1.3822, 21.9983]], "interface_at_z_A": 11.0, "symbols": "Ti N Ti N Ti N Ti N Ti N Ti N Ti N Ti N Ti N Ti N Ti N Rh Rh Rh Rh Rh Rh Rh Rh Rh Rh Rh Rh Rh Rh Rh Rh Ti N Ti N Ti N Ti N Ti N Ti N Ti N Ti N Ti N Ti N Ti N Ti N Ti N Ti N Ti N Ti N Ti N Ti N Ti N Ti N Ti N Ti N Ti N Ti N Ti N Ti N Ti N Ti N Ti N Ti N Ti N Ti N Ti N Rh Rh Rh Rh Rh Rh Rh Rh Rh Rh Rh Rh Rh Rh Rh Rh Rh Rh Rh Rh Rh Rh Rh Rh Rh Rh Rh Rh Rh Rh Rh Rh Rh Rh Rh Rh Rh Rh Rh Rh Rh Rh Rh Rh Rh Rh Rh Rh Rh Rh Rh Rh Rh Rh Rh Rh Rh Rh Rh Rh Rh Rh Rh Rh Rh Rh Rh Rh Rh Rh Rh Rh Rh Rh Rh Rh Rh Rh Cl", "lowest_form_A": [[7.89, -3.77, 18.52], [9.98, -4.24, 18.52], [10.33, -2.04, 18.58], [1.68, -2.5, 18.47], [9.61, -6.38, 18.53], [11.68, -6.76, 18.55], [12.03, -4.56, 18.64], [3.41, -5.01, 18.53], [3.79, -2.94, 18.59], [5.83, -3.29, 18.49], [8.59, 0.44, 18.55], [10.68, 0.02, 18.56], [3.0, -7.14, 18.62], [5.12, -7.55, 18.54], [5.5, -5.48, 18.55], [7.53, -5.84, 18.49], [2.09, -0.39, 18.62], [4.13, -0.77, 18.51], [7.22, -7.97, 18.54], [6.56, 0.89, 18.38], [6.18, -1.16, 18.54], [8.28, -1.7, 18.51], [5.76, -7.29, 20.66], [4.38, -4.93, 20.77], [3.11, -2.59, 20.96], [1.81, -0.27, 21.0], [8.55, -7.26, 20.82], [7.18, -5.03, 20.66], [5.83, -2.7, 20.61], [4.49, -0.32, 20.63], [11.23, -7.2, 20.64], [9.87, -4.83, 20.61], [8.54, -2.48, 20.64], [7.21, -0.22, 20.82], [3.15, -7.24, 21.02], [12.56, -4.92, 21.0], [11.26, -2.58, 20.88], [9.95, -0.22, 20.7], [1.63, -2.49, 12.12], [3.76, -2.94, 12.2], [4.11, -0.78, 12.08], [6.21, -1.22, 12.14], [3.37, -5.03, 12.09], [5.46, -5.45, 12.2], [5.84, -3.35, 12.14], [7.92, -3.78, 12.27], [8.31, -1.69, 12.18], [10.38, -2.08, 12.33], [5.06, -7.55, 12.11], [7.16, -7.98, 12.18], [7.56, -5.87, 12.11], [9.63, -6.3, 12.31], [10.0, -4.22, 11.98], [12.06, -4.61, 12.33], [9.29, -8.43, 12.1], [8.62, 0.47, 12.31], [11.71, -6.68, 12.03], [3.01, -7.13, 12.31], [10.69, 0.08, 11.99], [2.03, -0.4, 12.16], [3.75, -2.92, 14.29], [5.83, -3.34, 14.26], [6.19, -1.22, 14.27], [8.28, -1.66, 14.26], [5.45, -5.46, 14.31], [7.54, -5.88, 14.27], [7.92, -3.77, 14.3], [9.99, -4.19, 14.31], [10.36, -2.09, 14.31], [1.68, -2.5, 14.28], [7.16, -7.99, 14.28], [6.56, 0.89, 14.25], [9.63, -6.3, 14.29], [11.7, -6.73, 14.31], [12.06, -4.61, 14.31], [3.39, -5.03, 14.29], [8.66, 0.49, 14.29], [10.72, 0.05, 14.27], [3.02, -7.16, 14.32], [5.09, -7.57, 14.26], [2.03, -0.38, 14.29], [4.11, -0.8, 14.23], [5.82, -3.31, 16.39], [7.91, -3.77, 16.43], [8.28, -1.67, 16.38], [10.35, -2.08, 16.46], [7.54, -5.86, 16.38], [9.62, -6.3, 16.44], [9.99, -4.21, 16.45], [12.06, -4.62, 16.48], [1.68, -2.49, 16.43], [3.76, -2.91, 16.43], [6.56, 0.88, 16.36], [8.64, 0.46, 16.44], [11.7, -6.73, 16.44], [3.02, -7.15, 16.48], [3.39, -5.03, 16.44], [5.46, -5.45, 16.43], [10.72, 0.04, 16.44], [2.04, -0.37, 16.44], [5.09, -7.58, 16.41], [7.17, -7.99, 16.41], [4.12, -0.78, 16.38], [6.19, -1.22, 16.41], [4.03, -0.12, 0.96], [5.39, -7.1, 0.97], [4.07, -4.76, 1.05], [2.74, -2.41, 1.12], [6.74, -0.09, 1.0], [8.09, -7.08, 0.97], [6.75, -4.78, 0.9], [5.39, -2.45, 0.94], [9.42, -0.11, 1.06], [10.75, -7.08, 1.03], [9.42, -4.73, 0.96], [8.1, -2.41, 0.97], [1.4, -0.09, 1.15], [2.74, -7.08, 1.16], [12.13, -4.76, 1.15], [10.78, -2.44, 1.1], [5.39, -0.89, 3.19], [6.74, -7.87, 3.21], [5.42, -5.54, 3.19], [4.08, -3.2, 3.24], [8.06, -0.88, 3.2], [9.41, -7.87, 3.19], [8.07, -5.53, 3.15], [6.74, -3.22, 3.14], [10.78, -0.88, 3.26], [12.1, -7.87, 3.24], [10.75, -5.53, 3.22], [9.4, -3.2, 3.2], [2.74, -0.88, 3.28], [4.09, -7.86, 3.3], [2.74, -5.53, 3.28], [1.39, -3.2, 3.27], [6.71, -1.65, 5.4], [8.07, -8.65, 5.43], [6.73, -6.32, 5.43], [5.4, -3.98, 5.44], [9.42, -1.67, 5.38], [10.75, -8.65, 5.38], [9.4, -6.32, 5.36], [8.06, -3.99, 5.35], [1.39, -1.64, 5.46], [2.71, -8.64, 5.42], [12.12, -6.31, 5.38], [10.77, -3.99, 5.37], [4.06, -1.66, 5.51], [5.42, -8.64, 5.49], [4.08, -6.3, 5.46], [2.73, -3.97, 5.46], [8.05, -2.43, 7.51], [6.74, -0.12, 7.62], [8.06, -7.11, 7.58], [6.73, -4.78, 7.6], [10.77, -2.43, 7.55], [9.42, -0.14, 7.55], [10.76, -7.1, 7.5], [9.42, -4.76, 7.48], [2.7, -2.4, 7.73], [1.36, -0.09, 7.67], [2.72, -7.08, 7.55], [12.11, -4.76, 7.53], [5.39, -2.43, 7.72], [4.06, -0.12, 7.81], [5.43, -7.09, 7.74], [4.08, -4.74, 7.7], [9.39, -3.26, 9.66], [9.48, -7.83, 9.69], [8.14, -5.55, 9.74], [12.04, -3.25, 9.75], [12.12, -7.78, 9.72], [10.76, -5.53, 9.72], [4.0, -3.1, 10.1], [2.36, -0.85, 10.11], [3.96, -7.81, 9.78], [2.63, -5.53, 9.75], [6.79, -3.29, 9.76], [5.76, -0.93, 10.08], [6.79, -7.94, 10.07], [5.37, -5.54, 10.08], [9.44, -0.88, 10.01]], "top_of_the_easiest_route_A": [[7.89, -3.77, 18.52], [9.98, -4.24, 18.52], [10.33, -2.04, 18.58], [1.68, -2.5, 18.47], [9.61, -6.38, 18.53], [11.68, -6.76, 18.55], [12.03, -4.56, 18.64], [3.41, -5.01, 18.53], [3.79, -2.94, 18.59], [5.83, -3.29, 18.49], [8.59, 0.44, 18.55], [10.68, 0.02, 18.56], [3.0, -7.14, 18.62], [5.12, -7.55, 18.54], [5.5, -5.48, 18.55], [7.53, -5.84, 18.49], [2.09, -0.39, 18.62], [4.13, -0.77, 18.51], [7.22, -7.97, 18.54], [6.56, 0.89, 18.38], [6.18, -1.16, 18.54], [8.28, -1.7, 18.51], [5.76, -7.29, 20.66], [4.38, -4.93, 20.77], [3.11, -2.59, 20.96], [1.81, -0.27, 21.0], [8.55, -7.26, 20.82], [7.18, -5.03, 20.66], [5.83, -2.7, 20.61], [4.49, -0.32, 20.63], [11.23, -7.2, 20.64], [9.87, -4.83, 20.61], [8.54, -2.48, 20.64], [7.21, -0.22, 20.82], [3.15, -7.24, 21.02], [12.56, -4.92, 21.0], [11.26, -2.58, 20.88], [9.95, -0.22, 20.7], [1.65, -2.44, 12.1], [3.79, -2.9, 12.19], [4.2, -0.77, 12.08], [6.22, -1.23, 12.27], [3.39, -5.0, 12.1], [5.48, -5.43, 12.21], [5.86, -3.29, 12.14], [7.94, -3.73, 12.3], [8.31, -1.67, 12.32], [10.35, -2.03, 12.27], [5.06, -7.54, 12.14], [7.19, -7.95, 12.15], [7.55, -5.85, 12.07], [9.66, -6.28, 12.2], [10.02, -4.17, 12.04], [12.08, -4.56, 12.33], [9.35, -8.35, 12.08], [8.66, 0.52, 12.2], [11.76, -6.63, 12.06], [3.04, -7.1, 12.32], [10.7, 0.14, 12.1], [2.08, -0.38, 12.17], [3.76, -2.9, 14.29], [5.84, -3.32, 14.29], [6.19, -1.18, 14.29], [8.29, -1.62, 14.32], [5.47, -5.44, 14.31], [7.56, -5.86, 14.26], [7.93, -3.77, 14.32], [10.0, -4.16, 14.3], [10.39, -2.05, 14.32], [1.7, -2.47, 14.27], [7.18, -7.97, 14.26], [6.58, 0.92, 14.23], [9.64, -6.27, 14.28], [11.71, -6.69, 14.29], [12.08, -4.58, 14.31], [3.4, -5.0, 14.29], [8.67, 0.53, 14.3], [10.73, 0.07, 14.28], [3.03, -7.12, 14.34], [5.11, -7.56, 14.27], [2.06, -0.36, 14.29], [4.13, -0.77, 14.23], [5.83, -3.3, 16.4], [7.92, -3.76, 16.44], [8.28, -1.66, 16.38], [10.36, -2.07, 16.46], [7.54, -5.85, 16.38], [9.63, -6.3, 16.42], [10.0, -4.2, 16.44], [12.07, -4.61, 16.48], [1.68, -2.48, 16.43], [3.76, -2.9, 16.43], [6.58, 0.91, 16.35], [8.65, 0.48, 16.43], [11.71, -6.72, 16.43], [3.03, -7.14, 16.48], [3.4, -5.02, 16.44], [5.47, -5.44, 16.43], [10.73, 0.06, 16.43], [2.05, -0.36, 16.44], [5.1, -7.57, 16.41], [7.18, -7.97, 16.4], [4.12, -0.78, 16.38], [6.2, -1.21, 16.43], [4.01, -0.15, 0.95], [5.36, -7.12, 0.96], [4.04, -4.79, 1.06], [2.71, -2.44, 1.13], [6.72, -0.12, 0.99], [8.06, -7.11, 0.97], [6.72, -4.81, 0.9], [5.36, -2.49, 0.94], [9.4, -0.13, 1.05], [10.73, -7.1, 1.02], [9.4, -4.76, 0.96], [8.07, -2.44, 0.98], [1.37, -0.12, 1.16], [2.72, -7.11, 1.17], [12.11, -4.79, 1.16], [10.76, -2.47, 1.1], [5.36, -0.93, 3.16], [6.71, -7.91, 3.18], [5.38, -5.58, 3.22], [4.04, -3.25, 3.25], [8.04, -0.92, 3.18], [9.38, -7.91, 3.17], [8.04, -5.58, 3.15], [6.7, -3.27, 3.14], [10.74, -0.93, 3.25], [12.07, -7.91, 3.23], [10.71, -5.58, 3.23], [9.37, -3.25, 3.2], [2.7, -0.92, 3.28], [4.05, -7.9, 3.31], [2.7, -5.58, 3.3], [1.35, -3.25, 3.28], [6.67, -1.73, 5.34], [8.02, -8.7, 5.37], [6.69, -6.4, 5.44], [5.35, -4.05, 5.44], [9.39, -1.72, 5.37], [10.72, -8.7, 5.36], [9.36, -6.39, 5.39], [8.02, -4.07, 5.35], [1.34, -1.7, 5.46], [2.68, -8.69, 5.42], [12.07, -6.38, 5.42], [10.73, -4.06, 5.39], [4.01, -1.71, 5.5], [5.37, -8.69, 5.5], [4.02, -6.36, 5.49], [2.68, -4.03, 5.49], [8.01, -2.52, 7.46], [6.7, -0.19, 7.44], [8.05, -7.24, 7.67], [6.67, -4.86, 7.57], [10.71, -2.51, 7.54], [9.38, -0.17, 7.53], [10.69, -7.2, 7.59], [9.36, -4.86, 7.5], [2.67, -2.47, 7.74], [1.31, -0.17, 7.64], [2.63, -7.16, 7.61], [12.04, -4.85, 7.59], [5.34, -2.5, 7.67], [4.02, -0.18, 7.75], [5.37, -7.15, 7.75], [4.02, -4.8, 7.73], [9.36, -3.37, 9.67], [8.7, -9.2, 9.85], [8.01, -5.61, 9.72], [11.96, -3.32, 9.8], [10.66, -0.97, 9.77], [11.99, -7.93, 9.83], [10.65, -5.63, 9.79], [3.94, -3.18, 10.1], [2.51, -0.92, 10.04], [3.87, -7.94, 9.83], [2.53, -5.64, 9.79], [6.67, -3.34, 9.74], [6.57, -7.88, 10.06], [5.26, -5.57, 10.07], [7.94, -1.32, 9.95]]}, "run_times": ["search for forms and paths on the learned potential PET-MAD, 17 runs (107 to 184 atoms): 3 to 931 s each on 8 vCPUs (AMD EPYC, Intel Xeon).", "search for forms and paths on the learned potential PET-MAD, 2 runs (183 to 185 atoms): 3,041 to 8,709 s each on 16 vCPUs (Intel Xeon).", "force constants on the learned potential PET-MAD, from which DFT's optimiser starts, 9 runs (183 to 184 atoms): 66 to 542 s each on 8 vCPUs (AMD EPYC, Intel Xeon).", "r²SCAN relaxations of forms, paths and saddles in the DFT code, 11 runs (183 to 184 atoms): 14 to 236 s each on one H100.", "r²SCAN single point, with a search for lower electronic states, in the DFT code, 11 runs (108 to 184 atoms): 38 to 76 s each on one H100.", "PBEsol stresses of the perfect crystal, for its lattice, in the DFT code (1 atoms): 6 s on 16 vCPUs (AMD EPYC).", "PBEsol single point, with a search for lower electronic states, in the DFT code, 10 runs (107 to 184 atoms): 23 to 49 s each on one H100.", "RPBE stresses of the perfect crystal, for its lattice, in the DFT code (1 atoms): 5 s on 16 vCPUs (AMD EPYC).", "RPBE single point, with a search for lower electronic states, in the DFT code, 10 runs (107 to 184 atoms): 22 to 40 s each on one H100.", "r²SCAN single point, with a search for lower electronic states, in the DFT code (184 atoms): 64 s on one H200.", "PBEsol single point, with a search for lower electronic states, in the DFT code, 2 runs (108 to 184 atoms): 21 to 29 s each on one H200.", "RPBE single point, with a search for lower electronic states, in the DFT code, 2 runs (108 to 184 atoms): 22 to 34 s each on one H200.", "r²SCAN relaxations of forms, paths and saddles in the DFT code, 7 runs (107 to 109 atoms): 291 to 2,468 s each on 8 vCPUs (AMD EPYC, Intel Xeon).", "r²SCAN single point, with a search for lower electronic states, in the DFT code, 6 runs (107 to 109 atoms): 354 to 1,252 s each on 16 vCPUs (AMD EPYC, Intel Xeon)."]}